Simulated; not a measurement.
{"formula": "LaCuTe2", "space_group": "P-42_1m", "property": "orbital make-up of the electronic states", "method": {"name": "r²SCAN+rVV10, with Löwdin's projections of the states", "program": "our DFT code", "known_error": "In our tests on 61 crystals, our DFT code and VASP agreed within 0.05 eV on a centre and 1 point on a share nine times in ten, but another choice of orbitals often changes a share by 10 to 60% of itself, and typically moves a centre by 0.1 eV, or by 0.3 for an early metal's d and 0.7 for a metal's p."}, "notes": ["Our DFT code projects the states on free atoms' orbitals, made orthogonal by Löwdin's method, and our own script averages over energy, so counts and shares are approximate.", "A shell's centre is the mean energy of the middle 80% of its filled states, over all its element's atoms, and its marks are the means around their 10% and 90% points. Its count includes its share of the bonds, so a formally empty shell has one too.", "Energies are from the valence-band top, and states are counted down to −12 eV, or −17 for La 5d, Te 5s and Te 5p. A shell may have gaps between its marks, so its centre is a mean and needn't be a level. Weight in a distant band can pull a mark far out, and the centre too.", "The shares of the highest filled and the lowest empty state are means over any states that are degenerate with them. Those within 0.3 eV can differ, since a flatter band nearby can outweigh that state.", "The rest of the states lies in shells that aren't named, such as most elements' outer s, or in no orbital, as between the atoms. Most metals' empty p shells aren't projected on, so their neighbours' counts and shares take in part of that weight.", "The d shell of La is wide enough to take in part of the neighbours' states, so its weight in the filled states can be too high.", "The f shell of La is empty in the free atom, so its count is mixed in from other states, and its weight in the filled states depends much on the projection.", "r²SCAN puts the empty f levels of La too low, so their share of the lowest empty states can be too high.", "These states are calculated without spin–orbit coupling, which would split Te 5p.", "The remaining notes are on the crystal's structure and ground state.", "r²SCAN+rVV10 puts Cu's and Ag's filled d levels too high, so such a compound's gap is typically 0.6 to 1.1 eV too narrow, and can close."], "caution": "The crystal's structure or ground state is in some doubt; see the notes after the results.", "structure": {"cell": {"a": 7.096, "c": 5.071}, "sites": [["Cu", "2a", 0, 0, 0], ["La", "2c", 0, 0.5, 0.2974], ["Te", "4e", 0.197, 0.697, 0.7968]], "relaxed_in": "r²SCAN+rVV10", "starting_structure": "a guess, made by putting other elements into a structure that a learned potential had relaxed, and scaling its cell"}, "values": {"filled_shells": {"Cu 3d": {"electrons_per_atom": 9.9, "centre_eV": -1.67, "lower_mark_eV": -2.7, "upper_mark_eV": -0.8}, "La 5d": {"electrons_per_atom": 1.9, "centre_eV": null, "lower_mark_eV": null, "upper_mark_eV": -0.8}, "La 4f": {"electrons_per_atom": 0.2, "centre_eV": -1.29, "lower_mark_eV": -3.9, "upper_mark_eV": -0.3}, "Te 5s": {"electrons_per_atom": 1.7, "centre_eV": -10.7, "lower_mark_eV": -11.1, "upper_mark_eV": -9.7}, "Te 5p": {"electrons_per_atom": 4.6, "centre_eV": -2.36, "lower_mark_eV": -3.9, "upper_mark_eV": -0.5}}, "shares_within_0.3_eV_of_the_valence_band_top_percent": {"Te 5p": 52, "Cu 3d": 36, "La 5d": 5, "La 4f": 4, "Te 5s": 1, "the rest": 3}, "shares_within_0.3_eV_of_the_conduction_band_bottom_percent": {"La 5d": 49, "Te 5p": 8, "Te 5s": 5, "La 4f": 4, "Cu 3d": 1, "the rest": 33}, "shares_of_the_highest_filled_state_percent": {"Te 5p": 57, "Cu 3d": 32, "La 4f": 6, "Te 5s": 1, "La 5d": 1, "the rest": 3}, "shares_of_the_lowest_empty_state_percent": {"La 5d": 41, "Te 5s": 9, "Te 5p": 8, "Cu 3d": 2, "La 4f": 2, "the rest": 38}}, "ground_state": {"method": "r²SCAN+rVV10", "program": "our DFT code", "energy_above_hull_meV_per_atom": 231, "magnetic_order": "none"}, "notes_on_the_results": {"notes": ["Part of La 5d lies far down, among the s bands, which pull its lower mark down to −9.4 eV, and can pull its centre too, which comes out at −3.04 eV, so neither is given as a value.", "The remaining notes are on the crystal's structure and ground state.", "The crystal's relaxation moved far from the starting structure.", "Another structure of this formula, one built by analogy with a form of LaCuSe₂, in space group P2_1/c, lies 185 meV per atom below the crystal."]}, "run_times": {"this_property": ["Our DFT code, r²SCAN+rVV10 single point with density of states (8 atoms, 80 k-points, 704-point k-mesh for the density of states): 22 s on 16 vCPUs (AMD EPYC)."]}}